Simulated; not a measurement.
{"series": "180° walls in monolayers of SnS's type, with X and Se above, Pb and Se below", "what_changes": "the element X", "about": "These values are gathered from the members' own records, and the series may have further members that aren't given here. A pair of members is compared in the methods that have both. The methods disagree on it if two put it in opposite orders, each by more than any stated margin, and it's otherwise too close to tell if one is within that margin. Signs are counted likewise. A percentage is null where the mean size is within the margin. Agreement between methods doesn't show that they're right.", "quantities": [{"quantity": "the lower wall's energy in the wider stripes, in meV/Å", "methods_and_checks": ["Plane-wave PAW DFT in VASP, for free-standing layers with static nuclei, each in its method's own structure. Each layer's type of structure is assumed, and it may never have been made in that form. These walls weren't checked against measurements."], "members": [{"member": "PbGeSe₂ (Ge and Se above, Pb and Se below)", "r²SCAN+rVV10": 62.47, "PBEsol": 35.95, "LDA": 34.75}, {"member": "PbSnSe₂ (Sn and Se above, Pb and Se below)", "note": "Its own record lists a doubt.", "r²SCAN+rVV10": 15.22}]}]}